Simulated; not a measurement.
{"material": "Pmmn Cu₃Sn(100) on F-43m AlSb(110)", "family": "metals on semiconductors and insulators", "design": {"substrate": "AlSb", "film": "Cu3Sn", "fit": 1}, "method": "One abrupt interface between two stoichiometric slabs in vacuum, at 0 K, with the film strained to the substrate. Indices are on the axes of each space group's standard setting. Each crystal was relaxed beforehand in r²SCAN+rVV10 in VASP. The learned potential PET-MAD ranked its faces and endings, and with D3 chose the arrangement, and but for magnetic metals and some other magnets set the film's thinning and inner displacements and each slab's far face, which DFT holds as they are. r²SCAN+rVV10 in our DFT code (PAW, 480 eV, dipole correction) relaxed up to 6 Å on each side of the interface, and the same atoms of each slab alone, for up to three pairs of endings. The values are those of the pair with the highest work of separation less the cost of its two cuts, which is the potential's less what the bare slabs gain in DFT. Band edges are those of the unstrained bulk crystals in HSE06, plus any spin–orbit shift from r²SCAN in VASP, lined up by the atoms' potentials in each slab's middle, and followed to the interface along any field there.", "check_against_measurements": {"summary": "The barriers were compared with published measurements on 249 pairs, whatever face was measured and with a pair's two barriers related by its measured gap, and were 0.45 eV off for electrons and 0.53 for holes (root mean square), with the largest misses on wide gaps. Their differences between two substrates under one metal beat predicting none, though for electrons only narrowly without the gaps of over 5 eV, but those between two metals on one substrate didn't: they were 0.44 eV off against 0.38, though 70% of those measured at 0.2 eV or more had the right sign. The works were compared with those of 62 pairs, mostly from liquid drops on ceramics or glass and then raised by 28% (the median by which the solid metals' calculated surface energies exceed their liquids' measured surface tensions), and were 0.76 J/m² too high on average, most of all on nitrides, SiC and diamond, and their differences were worse than predicting none (1.04 against 0.54 J/m²). The dipole is unchecked. Where two metals' barriers were calculated to differ by 0.65 eV or more, the measured difference was typically a third of that, so a ranking of metals is the calculation's, and may not hold in real contacts. The 25 electron barriers that were calculated at 0.6 eV or less, with 1.5 eV or more for holes, were 0.5 eV too low on average. About a fifth of the library was added after this comparison: most of its magnets, ordered alloys and semimetals, every crystal of over 24 atoms, and those with Pr, Nd or a noble gas. Eleven electron barriers with those metals, seven of them Cr's, were then 0.77 eV off, or 0.43 without Cr on BN, which was 2.2 eV too low. Three more were stopped unfinished.", "properties": {"electron barrier": {"bar": "missed, with an error in a change of substrate of 0.63 eV, against a bar of 0.40 and 1.31 for predicting no change", "least_change_taken_as_resolved": "0.65 eV"}, "hole barrier": {"bar": "missed, with an error in a change of substrate of 0.80 eV, against a bar of 0.40 and 1.71 for predicting no change", "least_change_taken_as_resolved": "0.8 eV"}}, "failed": {"a barrier's change between two metals on one substrate": "an error of 0.44 eV, against a bar of 0.40 and 0.38 for predicting no change", "work of separation": "an error in a change of 1.04 J/m², against a bar of 0.45 and 0.54 for predicting no change"}}, "known_limit": "Against measurements of liquid metals on crystals with a gap, this method's works of separation did worse than predicting no change. They are those of ideal, clean faces, and can be many times the measured ones, above all on diamond, SiC and nitrides. Our DFT code often warns that a k-mesh, which is shifted off Γ, lacks the crystal's symmetry. For 107 bulk crystals with that warning, the HSE06 gaps were within 0.1 eV of VASP's. Its effect on the slabs is untested.", "warnings": ["Nothing tests how far the two crystals would react in time, or whether this interface could be grown. Other faces, endings or oxygen contents can give very different values."], "substrate": {"formula": "AlSb", "space_group": "F-43m", "lattice_lengths_A": [6.165, 6.165, 6.165], "face": "(110)", "cells_in_the_ending": 1, "outer_planes_before_relaxing": "AlSb, AlSb at 2.2 Å", "on_the_relaxed_bare_face": "each element's outermost atom lies at a depth of 0.0 Å for Sb and 0.8 Å for Al", "hse06_gap_eV": 1.55, "r2scan_rvv10_gap_without_spin_orbit_coupling_eV": 1.45, "spin_orbit_coupling_included": true, "bare_ionisation_energy_eV": 5.07, "bare_electron_affinity_eV": 3.51}, "film": {"formula": "Cu3Sn", "space_group": "Pmmn", "lattice_lengths_A": [4.282, 5.459, 4.757], "face": "(100)", "cells_in_the_ending": 1, "outer_planes_before_relaxing": "Cu₃Sn, Cu₃Sn at 2.1 Å", "on_the_relaxed_bare_face": "each element's outermost atom lies at a depth of 0.0 Å for Sn and 0.3 Å for Cu", "note": "The lattice lengths are the unstrained crystal's, and the bare levels the strained film's.", "bare_work_function_eV": 4.7}, "fit": "4 cells of Cu₃Sn(100) on 4 of AlSb(110), with [01-1] along [1-1-2], in 107.5 Å² and 184 atoms; the film is strained by +4.7% and −1.2% in the plane and −1.3% along its normal", "values": {"electron_barrier_eV": 0.87, "hole_barrier_eV": 0.68, "work_of_separation_J_per_m2": 1.19, "shortest_distance_across_A": 2.45, "interface_dipole_eV": 0.32}, "standard_errors": {}, "definitions": {"electron_barrier_eV": "The substrate's conduction edge less the Fermi level.", "hole_barrier_eV": "The Fermi level less the substrate's valence edge.", "work_of_separation_J_per_m2": "The energy to part the interface into two relaxed slabs, with the film still strained.", "shortest_distance_across_A": "The shortest distance between an atom of the substrate and one of the film.", "interface_dipole_eV": "How far joining raises the film's levels against the substrate's, from where a common vacuum level puts them."}, "search": ["the learned potential PET-MAD, with D3's dispersion, relaxed 32 placings, and has a work of separation of 1.31 J/m² for this one", "AlSb ends, before relaxing and in one cell of its face, in AlSb, AlSb at 2.2 Å", "Cu₃Sn ends, before relaxing and in one cell of its face, in Cu₃Sn, Cu₃Sn at 2.1 Å"], "other_endings": [], "bonding": "shortest distance across 2.45 Å (Cu–Al, the film's atom first); contacts within 1.17 times their covalent radii and 0.7 Å of both atoms' shortest: Cu–Al 7.4 per nm² at 2.45–2.91 Å, Cu–Sb 8.4 per nm² at 2.61–3.13 Å, Sn–Al 2.8 per nm² at 2.68–2.93 Å, Sn–Sb 1.9 per nm² at 2.83–2.99 Å", "structure": {"cell_A": [[4.359, 6.165, 0.0], [-13.078, 6.165, 0.0], [0.0, 0.0, 48.0]], "symbols": "Al Sb Al Sb Al Sb Al Sb Al Sb Al Sb Al Sb Al Sb Al Sb Al Sb Al Sb Al Sb Al Sb Al Sb Al Sb Al Sb Al Sb Al Sb Al Sb Al Sb Al Sb Al Sb Al Sb Al Sb Al Sb Al Sb Al Sb Al Sb Al Sb Al Sb Al Sb Al Sb Al Sb Al Sb Al Sb Al Sb Al Sb Al Sb Al Sb Al Sb Al Sb Al Sb Al Sb Al Sb Cu Cu Cu Sn Cu Cu Cu Sn Cu Cu Cu Sn Cu Cu Cu Sn Cu Cu Cu Sn Cu Cu Cu Sn Cu Cu Cu Sn Cu Cu Cu Sn Cu Cu Cu Sn Cu Cu Cu Sn Cu Cu Cu Sn Cu Cu Cu Sn Cu Cu Cu Sn Cu Cu Cu Sn Cu Cu Cu Sn Cu Cu Cu Sn Cu Cu Cu Sn Cu Cu Cu Sn Cu Cu Cu Sn Cu Cu Cu Sn Cu Cu Cu Sn Cu Cu Cu Sn Cu Cu Cu Sn Cu Cu Cu Sn", "substrate_atoms": 88, "positions_from_the_learned_potential_A": [[-8.73, 6.65, 7.34], [-6.54, 7.9, 6.53], [-6.54, 9.22, 8.86], [-8.72, 10.77, 9.0], [-8.72, 6.19, 11.16], [-6.54, 7.74, 11.11], [-6.54, 9.25, 13.31], [-8.72, 10.79, 13.31], [-8.72, 6.17, 15.49], [-6.54, 7.71, 15.49], [-6.54, 9.25, 17.67], [-8.72, 10.79, 17.67], [-8.72, 6.17, 19.85], [-6.54, 7.71, 19.85], [-6.54, 9.25, 22.03], [-8.72, 10.79, 22.03], [-8.68, 6.17, 24.2], [-6.55, 7.76, 24.25], [-6.58, 9.42, 26.35], [-8.72, 11.0, 26.47], [-8.62, 5.99, 28.66], [-6.41, 7.83, 28.48], [-4.37, 6.65, 7.34], [-2.18, 7.9, 6.53], [-2.18, 9.22, 8.86], [-8.72, 4.61, 9.0], [-4.36, 6.19, 11.16], [-2.18, 7.74, 11.11], [-2.18, 9.25, 13.31], [-8.72, 4.62, 13.31], [-4.36, 6.17, 15.49], [-2.18, 7.71, 15.49], [-6.54, 3.08, 17.67], [-8.72, 4.62, 17.67], [-4.36, 6.17, 19.85], [-2.18, 7.71, 19.85], [-6.54, 3.08, 22.03], [-8.72, 4.62, 22.03], [-4.41, 6.16, 24.21], [-2.2, 7.63, 24.15], [-2.21, 9.2, 26.26], [-8.67, 4.62, 26.39], [-4.47, 5.91, 28.67], [-2.24, 7.36, 28.18], [-0.01, 0.49, 7.34], [-10.9, 7.9, 6.53], [-10.9, 9.22, 8.86], [0.0, 4.61, 9.0], [-0.0, 0.02, 11.16], [-10.9, 7.74, 11.11], [2.18, 3.08, 13.31], [0.0, 4.62, 13.31], [-0.0, 0.0, 15.49], [-10.9, 7.71, 15.49], [2.18, 3.08, 17.67], [0.0, 4.62, 17.67], [4.36, 6.17, 19.85], [-10.9, 7.71, 19.85], [2.18, 3.08, 22.03], [0.0, 4.62, 22.03], [0.02, 0.03, 24.19], [-10.85, 7.7, 24.2], [-10.75, 9.3, 26.32], [0.01, 4.42, 26.29], [-0.02, 0.42, 28.57], [-10.68, 7.83, 28.54], [-0.01, 6.65, 7.34], [-2.18, 1.73, 6.53], [-2.18, 3.06, 8.86], [-4.36, 4.61, 9.0], [-0.0, 6.19, 11.16], [-2.18, 1.57, 11.11], [-2.18, 3.08, 13.31], [-4.36, 4.62, 13.31], [-0.0, 6.17, 15.49], [-2.18, 1.54, 15.49], [-2.18, 3.08, 17.67], [-4.36, 4.62, 17.67], [0.0, 6.17, 19.85], [-2.18, 1.54, 19.85], [-2.18, 3.08, 22.03], [-4.36, 4.62, 22.03], [-0.02, 6.11, 24.21], [-2.21, 1.49, 24.19], [-2.27, 3.03, 26.33], [-4.42, 4.57, 26.37], [-0.09, 5.84, 28.46], [-2.53, 1.6, 28.6], [-0.35, 2.01, 41.09], [-11.41, 6.61, 41.17], [-8.91, 7.26, 41.14], [-10.74, 9.22, 41.47], [-9.97, 6.18, 39.09], [1.27, 1.89, 39.12], [-9.25, 8.79, 39.12], [-8.31, 11.55, 39.16], [-0.35, 2.1, 37.06], [-11.5, 6.59, 37.03], [-8.81, 7.3, 37.03], [-10.74, 9.22, 36.97], [-10.06, 6.27, 34.97], [1.11, 1.75, 34.93], [-9.12, 8.78, 34.95], [-8.31, 11.44, 34.93], [-0.36, 2.26, 32.8], [-11.69, 6.56, 32.74], [-9.19, 7.27, 32.91], [-10.84, 9.3, 32.97], [-10.1, 6.09, 30.69], [1.1, 1.99, 30.77], [-9.46, 8.69, 30.79], [-8.33, 11.17, 30.68], [-6.89, 5.09, 41.09], [-4.87, 3.52, 41.17], [-2.37, 4.18, 41.14], [-4.2, 6.14, 41.47], [-3.43, 3.1, 39.09], [-5.27, 4.97, 39.12], [-2.71, 5.71, 39.12], [-1.77, 8.47, 39.16], [-6.89, 5.18, 37.06], [-4.96, 3.51, 37.03], [-2.27, 4.22, 37.03], [-4.2, 6.13, 36.97], [-3.41, 3.29, 34.95], [-5.4, 4.87, 34.96], [-2.5, 5.76, 34.92], [-1.77, 8.44, 34.86], [-6.8, 4.97, 32.89], [-4.76, 3.51, 32.81], [-2.17, 4.31, 32.76], [-4.15, 6.15, 32.93], [-3.34, 3.17, 30.63], [-5.27, 5.0, 30.8], [-2.83, 5.71, 30.65], [-1.77, 8.71, 30.64], [-1.44, 6.63, 41.09], [0.58, 5.06, 41.17], [3.08, 5.72, 41.14], [-3.11, 1.51, 41.47], [2.02, 4.64, 39.09], [0.18, 6.51, 39.12], [-1.62, 1.09, 39.12], [-0.68, 3.85, 39.16], [-1.44, 6.72, 37.06], [0.49, 5.05, 37.03], [3.18, 5.76, 37.03], [-3.11, 1.51, 36.97], [1.99, 4.89, 34.95], [0.02, 6.48, 34.91], [-1.41, 1.12, 34.96], [-0.65, 3.82, 34.94], [-1.41, 6.85, 32.63], [0.46, 5.14, 32.82], [3.24, 5.77, 32.84], [-2.98, 1.57, 32.92], [2.02, 4.7, 30.83], [0.42, 6.68, 30.77], [-1.28, 1.02, 30.81], [-0.66, 4.04, 30.56], [-7.98, 9.72, 41.09], [-5.96, 8.15, 41.17], [-3.46, 8.8, 41.14], [-9.65, 4.59, 41.47], [-4.52, 7.72, 39.09], [-6.36, 9.6, 39.12], [-8.16, 4.17, 39.12], [-7.22, 6.93, 39.16], [-7.98, 9.81, 37.06], [-6.05, 8.13, 37.03], [-3.36, 8.84, 37.03], [-9.65, 4.59, 36.97], [-4.52, 7.86, 34.96], [-6.52, 9.47, 34.94], [-8.04, 4.14, 34.92], [-7.26, 6.84, 34.87], [-8.0, 9.59, 32.79], [-5.91, 8.17, 32.89], [-3.42, 8.8, 32.72], [-9.72, 4.59, 32.88], [-4.57, 7.67, 30.69], [-6.29, 9.46, 30.65], [-8.2, 4.31, 30.68], [-7.36, 6.86, 31.13]], "relaxed_positions_A": [[-8.73, 6.65, 7.34], [-6.54, 7.9, 6.53], [-6.54, 9.22, 8.86], [-8.72, 10.77, 9.0], [-8.72, 6.19, 11.16], [-6.54, 7.74, 11.11], [-6.54, 9.25, 13.31], [-8.72, 10.79, 13.31], [-8.72, 6.17, 15.49], [-6.54, 7.71, 15.49], [-6.54, 9.25, 17.67], [-8.72, 10.79, 17.67], [-8.72, 6.17, 19.85], [-6.54, 7.71, 19.85], [-6.54, 9.25, 22.03], [-8.72, 10.79, 22.03], [-8.69, 6.19, 24.2], [-6.55, 7.78, 24.25], [-6.57, 9.44, 26.36], [-8.72, 11.02, 26.47], [-8.56, 5.95, 28.7], [-6.43, 7.81, 28.47], [-4.37, 6.65, 7.34], [-2.18, 7.9, 6.53], [-2.18, 9.22, 8.86], [-8.72, 4.61, 9.0], [-4.36, 6.19, 11.16], [-2.18, 7.74, 11.11], [-2.18, 9.25, 13.31], [-8.72, 4.62, 13.31], [-4.36, 6.17, 15.49], [-2.18, 7.71, 15.49], [-6.54, 3.08, 17.67], [-8.72, 4.62, 17.67], [-4.36, 6.17, 19.85], [-2.18, 7.71, 19.85], [-6.54, 3.08, 22.03], [-8.72, 4.62, 22.03], [-4.41, 6.17, 24.22], [-2.19, 7.64, 24.14], [-2.21, 9.21, 26.25], [-8.67, 4.65, 26.37], [-4.48, 5.92, 28.69], [-2.27, 7.39, 28.19], [-0.01, 0.49, 7.34], [-10.9, 7.9, 6.53], [-10.9, 9.22, 8.86], [0.0, 4.61, 9.0], [-0.0, 0.02, 11.16], [-10.9, 7.74, 11.11], [2.18, 3.08, 13.31], [0.0, 4.62, 13.31], [0.0, 0.0, 15.49], [-10.9, 7.71, 15.49], [2.18, 3.08, 17.67], [0.0, 4.62, 17.67], [4.36, 6.17, 19.85], [-10.9, 7.71, 19.85], [2.18, 3.08, 22.03], [0.0, 4.62, 22.03], [0.02, 0.04, 24.19], [-10.85, 7.73, 24.21], [-10.76, 9.31, 26.36], [-0.01, 4.41, 26.3], [-0.02, 0.41, 28.59], [-10.65, 7.79, 28.54], [-0.01, 6.65, 7.34], [-2.18, 1.73, 6.53], [-2.18, 3.06, 8.86], [-4.36, 4.61, 9.0], [-0.0, 6.19, 11.16], [-2.18, 1.57, 11.11], [-2.18, 3.08, 13.31], [-4.36, 4.62, 13.31], [0.0, 6.17, 15.49], [-2.18, 1.54, 15.49], [-2.18, 3.08, 17.67], [-4.36, 4.62, 17.67], [0.0, 6.17, 19.85], [-2.18, 1.54, 19.85], [-2.18, 3.08, 22.03], [-4.36, 4.62, 22.03], [-0.02, 6.1, 24.22], [-2.22, 1.49, 24.18], [-2.29, 3.03, 26.34], [-4.42, 4.59, 26.37], [-0.15, 5.84, 28.48], [-2.56, 1.54, 28.57], [-0.34, 2.02, 41.13], [-11.4, 6.61, 41.2], [-8.9, 7.26, 41.18], [-10.73, 9.22, 41.51], [-9.96, 6.19, 39.13], [1.28, 1.9, 39.16], [-9.24, 8.8, 39.15], [-8.3, 11.56, 39.19], [-0.34, 2.1, 37.1], [-11.49, 6.6, 37.07], [-8.8, 7.31, 37.07], [-10.73, 9.22, 37.01], [-10.05, 6.29, 35.0], [1.1, 1.72, 34.96], [-9.09, 8.76, 34.98], [-8.31, 11.42, 34.95], [-0.35, 2.24, 32.81], [-11.68, 6.57, 32.75], [-9.25, 7.28, 32.91], [-10.83, 9.32, 33.04], [-10.07, 6.06, 30.72], [1.09, 2.0, 30.77], [-9.52, 8.69, 30.81], [-8.32, 11.17, 30.72], [-6.88, 5.1, 41.13], [-4.86, 3.53, 41.2], [-2.36, 4.18, 41.18], [-4.19, 6.14, 41.51], [-3.42, 3.11, 39.13], [-5.26, 4.98, 39.16], [-2.7, 5.72, 39.15], [-1.76, 8.48, 39.19], [-6.88, 5.19, 37.1], [-4.95, 3.51, 37.07], [-2.26, 4.22, 37.07], [-4.19, 6.14, 37.01], [-3.41, 3.32, 34.98], [-5.42, 4.86, 34.99], [-2.49, 5.76, 34.95], [-1.74, 8.44, 34.9], [-6.79, 5.0, 32.9], [-4.75, 3.52, 32.83], [-2.19, 4.28, 32.79], [-4.15, 6.15, 32.96], [-3.36, 3.12, 30.61], [-5.33, 5.02, 30.8], [-2.89, 5.61, 30.69], [-1.71, 8.68, 30.65], [-1.43, 6.64, 41.13], [0.59, 5.07, 41.2], [3.09, 5.72, 41.18], [-3.1, 1.52, 41.51], [2.03, 4.65, 39.13], [0.19, 6.52, 39.16], [-1.61, 1.09, 39.15], [-0.67, 3.85, 39.19], [-1.43, 6.73, 37.1], [0.5, 5.05, 37.07], [3.18, 5.76, 37.07], [-3.1, 1.52, 37.01], [1.99, 4.94, 34.96], [0.0, 6.46, 34.95], [-1.39, 1.12, 35.0], [-0.65, 3.81, 34.98], [-1.44, 6.8, 32.64], [0.44, 5.12, 32.86], [3.25, 5.84, 32.86], [-3.01, 1.57, 32.97], [2.04, 4.69, 30.9], [0.42, 6.65, 30.8], [-1.29, 1.03, 30.8], [-0.69, 4.05, 30.6], [-7.97, 9.72, 41.13], [-5.95, 8.15, 41.2], [-3.45, 8.81, 41.18], [-9.64, 4.6, 41.51], [-4.51, 7.73, 39.13], [-6.35, 9.6, 39.16], [-8.15, 4.18, 39.15], [-7.21, 6.94, 39.19], [-7.97, 9.81, 37.1], [-6.04, 8.14, 37.07], [-3.35, 8.85, 37.07], [-9.64, 4.6, 37.01], [-4.49, 7.87, 34.98], [-6.51, 9.47, 34.98], [-8.01, 4.13, 34.96], [-7.24, 6.85, 34.89], [-7.96, 9.52, 32.78], [-5.83, 8.22, 32.91], [-3.37, 8.82, 32.72], [-9.67, 4.62, 32.92], [-4.52, 7.65, 30.7], [-6.18, 9.51, 30.63], [-8.09, 4.35, 30.71], [-7.36, 6.96, 31.18]], "largest_force_eV_per_A": 0.018}, "run_times": ["structure search with the learned potential PET-MAD and D3 (184 atoms): 224 s on 16 vCPUs (Intel Xeon).", "r²SCAN+rVV10 potentials and edges of a bulk crystal in our DFT code (2 atoms): 8 s on 16 vCPUs (AMD EPYC).", "HSE06 band edges of a bulk crystal in our DFT code (2 atoms): 15 s on 16 vCPUs (AMD EPYC).", "r²SCAN+rVV10 relaxation of a slab in our DFT code, 3 runs (88 to 184 atoms): 54 to 525 s each on 16 vCPUs (AMD EPYC, Intel Xeon).", "r²SCAN+rVV10 single point of a slab in our DFT code, 3 runs (88 to 184 atoms): 52 to 456 s each on 16 vCPUs (AMD EPYC)."]}